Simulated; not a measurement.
{"formula": "Ta3Ru4", "space_group": "Pnma", "property": "orbital make-up of the electronic states", "method": {"name": "r²SCAN, with Löwdin's projections of the states", "program": "our DFT code", "known_error": "In our tests on 61 crystals, our DFT code and VASP agreed within 0.05 eV on a centre and 1 point on a share nine times in ten, but another choice of orbitals often changes a share by 10 to 60% of itself, and typically moves a centre by 0.1 eV, or by 0.3 for an early metal's d and 0.7 for a metal's p."}, "notes": ["Our DFT code projects the states on free atoms' orbitals, made orthogonal by Löwdin's method, and our own script averages over energy, so counts and shares are approximate.", "A shell's centre is the mean energy of the middle 80% of its filled states, over all its element's atoms, and its marks are the means around their 10% and 90% points. Its count includes its share of the bonds, so a formally empty shell has one too.", "Energies are from the Fermi level, and states are counted down to −12 eV, or −17 for Ta 5d. A shell may have gaps between its marks, so its centre is a mean and needn't be a level. Weight in a distant band can pull a mark far out, and the centre too.", "Densities of states are of both spins, and are converged to about 5%, except beside narrow peaks and in dips. Those at the Fermi level are averaged over about 0.1 eV, so beside a steep edge they take in its tail.", "The rest of the states lies in shells that aren't named, such as most elements' outer s, or in no orbital, as between the atoms. Most metals' empty p shells aren't projected on, so their neighbours' counts and shares take in part of that weight.", "These states are calculated without spin–orbit coupling, which would split Ta 5d."], "structure": {"cell": {"a": 5.425, "b": 4.358, "c": 18.376}, "sites": [["Ta", "4c", 0.0023, 0.25, 0.108], ["Ta", "4c", 0.164, 0.25, 0.534], ["Ta", "4c", 0.343, 0.25, 0.8102], ["Ru", "4c", 0.0011, 0.25, 0.3938], ["Ru", "4c", 0.17, 0.25, 0.9635], ["Ru", "4c", 0.3245, 0.25, 0.6677], ["Ru", "4c", 0.3729, 0.25, 0.2621]], "relaxed_in": "r²SCAN", "starting_structure": "a guess, made by putting other elements into another crystal's structure, and relaxing or resizing it with learned potentials"}, "values": {"filled_shells": {"Ta 5d": {"electrons_per_atom": 3.7, "centre_eV": -3.7, "lower_mark_eV": -5.7, "upper_mark_eV": -1.3}, "Ru 4d": {"electrons_per_atom": 7.3, "centre_eV": -3.39, "lower_mark_eV": -5.4, "upper_mark_eV": -1.4}}, "states_at_the_fermi_level_per_eV_per_atom": 0.53, "mean_states_per_eV_per_atom_in_ranges_from_the_fermi_level": {"−1.5 to 0 eV": 0.45, "−0.3 to 0 eV": 0.48, "0 to 0.3 eV": 0.69, "0 to 1.5 eV": 1.13}, "shares_at_the_fermi_level_percent": {"Ru 4d": 63, "Ta 5d": 29, "the rest": 7}, "states_at_the_fermi_level_per_eV_per_atom_of_its_element": {"Ta 5d": 0.36, "Ru 4d": 0.58}}, "ground_state": {"method": "r²SCAN", "program": "our DFT code", "energy_above_hull_meV_per_atom": 10, "magnetic_order": "none"}, "notes_on_the_results": {"notes": ["Within 1.5 eV of the Fermi level the density of states, per eV and atom and averaged over about 0.1 eV, is highest (1.37) at +1.35 eV. Within 1.5 eV of the Fermi level it is lowest (0.25) at −0.50 eV."]}, "run_times": {"this_property": ["Our DFT code, r²SCAN single point with density of states (28 atoms, 168 k-points, 720-point k-mesh for the density of states): 1.7 min on 16 vCPUs (AMD EPYC)."]}}